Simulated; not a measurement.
{"material": "amorphous As₂₇Ga₁₀Ge₆S₃₂.₅Se₂₄.₅", "family": "chalcogenide glasses", "design": {"Ge": 6, "As": 27, "Sb": 0, "Si": 0, "Ga": 10, "chalcogens": {"S": 57, "Se": 43}}, "nominal_atomic_percent": {"As": 27, "Ga": 10, "Ge": 6, "S": 32.49, "Se": 24.51}, "method": "One small cell of this glass, which a learned potential quenched from the melt. r²SCAN-D3 in the DFT code relaxed the atoms without spin, in a cell whose volume the potential had set, and HSE06 was run on the result. A gap lies between a cell's highest filled and lowest empty levels at Γ. The gap without tail states leaves about four orbitals per hundred atoms out of each band. The formation energy is from the elements' crystals, with no correction. The quench is many orders of magnitude faster than any real melt's, and the glass has no hydrogen or pores, so a deposited film may be denser or lighter. This composition may crystallise or unmix when it is really melted. In tests r²SCAN-D3 lowered the potential's resting cells by 20 to 75 meV/atom, so the potential's structures are approximate.", "check_against_measurements": "None of these values has been checked against measurements.", "atoms_in_the_cell": {"As": 22, "Ga": 8, "Ge": 5, "S": 26, "Se": 20}, "shows_crystalline_order": false, "formation_energy_ev_per_atom": -0.236, "r2scan_gap_ev": 0.07, "r2scan_gap_without_tail_states_ev": 2.064, "hse06_gap_ev": 0.228, "hse06_gap_without_tail_states_ev": 2.598, "relaxation": {"converged": true, "steps": 12, "energy_change_ev": -1.308, "largest_force_left_ev_per_angstrom": 0.033}, "structure_from_the_learned_potential": {"cubic_cell_side_angstrom": 13.03, "positions_angstrom": {"As": [[0.827, 9.213, 3.024], [0.725, 9.257, 9.935], [0.133, 1.706, 11.089], [7.858, 11.694, 12.667], [5.729, 9.712, 10.424], [0.461, 7.529, 8.153], [9.075, 12.681, 5.659], [11.128, 7.277, 8.875], [11.033, 6.464, 2.512], [6.654, 0.658, 5.95], [9.994, 0.906, 2.664], [8.093, 3.714, 1.097], [1.698, 4.587, 6.06], [5.142, 12.148, 10.751], [11.595, 2.839, 5.381], [9.257, 4.395, 10.376], [10.159, 3.92, 12.711], [4.753, 3.455, 7.346], [5.734, 8.204, 7.153], [4.733, 7.411, 4.916], [0.625, 11.467, 1.944], [0.019, 9.522, 6.716]], "Ga": [[1.816, 0.966, 4.668], [8.358, 3.742, 6.505], [2.688, 1.081, 8.667], [3.202, 6.556, 12.373], [6.476, 10.763, 4.583], [1.984, 4.803, 2.93], [8.468, 12.306, 9.452], [3.53, 11.285, 7.284]], "Ge": [[6.509, 5.96, 11.735], [1.771, 4.027, 0.076], [5.476, 9.066, 12.778], [10.957, 12.79, 12.45], [8.342, 6.807, 4.87]], "S": [[7.056, 2.619, 4.954], [8.321, 6.467, 10.497], [10.241, 2.976, 3.501], [12.353, 10.776, 3.653], [11.576, 1.2, 1.046], [2.75, 3.185, 4.467], [4.057, 2.76, 9.343], [0.063, 10.901, 8.498], [6.618, 7.288, 0.497], [5.69, 12.83, 4.14], [6.371, 10.704, 1.02], [0.503, 1.671, 8.868], [4.641, 6.267, 10.61], [6.366, 0.109, 9.186], [3.243, 0.416, 6.498], [3.136, 11.91, 9.545], [9.778, 5.366, 5.66], [5.747, 10.513, 6.934], [1.25, 5.596, 11.646], [9.359, 7.88, 3.151], [3.506, 5.388, 7.177], [3.576, 5.031, 1.188], [0.289, 3.878, 1.735], [8.729, 10.89, 4.322], [1.409, 6.259, 4.546], [12.924, 12.474, 11.446]], "Se": [[11.59, 8.676, 10.81], [8.06, 8.248, 6.735], [9.632, 0.89, 10.822], [9.979, 10.945, 0.509], [6.321, 5.723, 4.243], [6.549, 3.637, 12.289], [2.34, 9.63, 6.06], [5.364, 9.065, 3.349], [2.32, 1.924, 12.164], [2.533, 12.577, 2.879], [7.956, 1.333, 1.402], [6.767, 4.472, 8.17], [3.169, 8.808, 0.113], [10.241, 6.217, 0.227], [8.111, 10.074, 10.718], [11.493, 5.033, 9.706], [9.654, 11.432, 7.599], [10.112, 2.24, 7.215], [12.602, 7.979, 1.394], [12.538, 0.669, 5.107]]}}, "structure_relaxed_by_dft": {"cubic_cell_side_angstrom": 13.03, "positions_angstrom": {"As": [[0.97, 9.18, 3.15], [0.583, 9.188, 10.038], [0.092, 1.547, 11.041], [7.869, 11.955, 12.713], [5.809, 9.872, 10.253], [0.364, 7.349, 8.333], [8.904, 12.544, 5.501], [10.994, 7.247, 9.011], [11.271, 6.47, 2.696], [6.717, 1.063, 5.651], [10.186, 0.803, 2.703], [8.399, 3.727, 1.244], [1.925, 4.296, 6.08], [5.189, 12.307, 10.526], [11.607, 2.666, 5.584], [9.218, 4.313, 10.638], [10.404, 4.125, 12.879], [5.015, 3.15, 7.375], [5.616, 8.311, 6.927], [4.851, 7.516, 4.617], [0.572, 11.304, 1.955], [0.013, 9.247, 6.783]], "Ga": [[1.603, 0.787, 4.561], [8.421, 3.822, 6.476], [2.592, 1.051, 8.571], [3.155, 6.635, 12.393], [6.071, 11.047, 4.469], [1.803, 4.651, 2.912], [8.576, 12.305, 9.398], [3.398, 11.233, 7.159]], "Ge": [[6.571, 6.053, 11.958], [1.649, 4.082, 13.0], [5.424, 9.28, 12.642], [11.07, 12.664, 12.486], [8.645, 7.003, 4.929]], "S": [[7.305, 2.909, 4.676], [8.387, 6.422, 10.694], [10.518, 2.877, 3.559], [12.456, 10.704, 3.774], [11.679, 1.115, 1.007], [2.619, 2.92, 4.329], [3.918, 2.72, 9.284], [12.879, 10.722, 8.473], [6.677, 7.65, 0.483], [5.539, 0.2, 4.031], [6.159, 11.041, 0.84], [0.419, 1.472, 8.848], [4.718, 6.201, 10.793], [6.547, 0.233, 9.022], [3.053, 0.335, 6.413], [3.19, 11.924, 9.423], [9.901, 5.394, 5.766], [5.629, 10.635, 6.767], [1.237, 5.721, 11.593], [10.043, 8.168, 3.614], [3.977, 5.055, 6.632], [3.397, 4.952, 1.181], [0.166, 3.905, 1.612], [8.322, 10.875, 4.167], [1.323, 5.967, 4.68], [0.027, 12.303, 11.531]], "Se": [[11.572, 8.449, 11.043], [7.975, 8.133, 6.926], [9.731, 0.804, 10.887], [9.891, 10.94, 0.589], [6.705, 6.228, 3.843], [6.59, 3.793, 12.653], [2.414, 9.271, 6.37], [4.73, 9.499, 3.33], [2.241, 1.95, 12.112], [2.426, 12.652, 2.698], [8.062, 1.281, 1.62], [6.836, 4.451, 8.171], [3.118, 8.929, 13.028], [9.92, 6.332, 0.645], [8.125, 10.223, 10.722], [11.282, 4.93, 9.51], [9.483, 11.294, 7.398], [9.935, 2.097, 7.221], [12.8, 7.902, 1.495], [12.42, 0.433, 5.363]]}}, "run_times": ["a learned potential's quench at 0.5 K/ps in LAMMPS, 4 melts to a run, 4 runs (400 atoms): 6,231 to 7,276 s each on 4 vCPUs (AMD EPYC).", "a learned potential's quench of 6 small cells in LAMMPS (81 atoms): 294 s on 4 vCPUs (AMD EPYC).", "r²SCAN-D3 relaxation, 6 runs (81 to 82 atoms): 102 to 262 s each on 16 vCPUs (AMD EPYC).", "r²SCAN-D3 single point, 6 runs (81 to 82 atoms): 8 to 27 s each on 16 vCPUs (AMD EPYC, Intel Xeon).", "HSE06 single point, 6 runs (81 to 82 atoms): 19 to 78 s each on 16 vCPUs (AMD EPYC, Intel Xeon)."]}